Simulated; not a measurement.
{"material": "I4/mcm Ta₂Si(112) on P-3m1 SnSe₂(0001)", "family": "metals on semiconductors and insulators", "design": {"substrate": "SnSe2", "film": "Ta2Si", "fit": 1}, "method": "One abrupt interface between two stoichiometric slabs in vacuum, at 0 K, with the film strained to the substrate. Indices are on the axes of each space group's standard setting. Each crystal was relaxed beforehand in r²SCAN+rVV10 in VASP. The learned potential PET-MAD ranked its faces and endings, and with D3 chose the arrangement, and but for magnetic metals and some other magnets set the film's thinning and inner displacements and each slab's far face, which DFT holds as they are. r²SCAN+rVV10 in our DFT code (PAW, 480 eV, dipole correction) relaxed up to 6 Å on each side of the interface, and the same atoms of each slab alone, for up to three pairs of endings. The values are those of the pair with the highest work of separation less the cost of its two cuts, which is the potential's less what the bare slabs gain in DFT. Band edges are those of the unstrained bulk crystals in HSE06, plus any spin–orbit shift from r²SCAN in VASP, lined up by the atoms' potentials in each slab's middle, and followed to the interface along any field there.", "check_against_measurements": {"summary": "The barriers were compared with published measurements on 249 pairs, whatever face was measured and with a pair's two barriers related by its measured gap, and were 0.45 eV off for electrons and 0.53 for holes (root mean square), with the largest misses on wide gaps. Their differences between two substrates under one metal beat predicting none, though for electrons only narrowly without the gaps of over 5 eV, but those between two metals on one substrate didn't: they were 0.44 eV off against 0.38, though 70% of those measured at 0.2 eV or more had the right sign. The works were compared with those of 62 pairs, mostly from liquid drops on ceramics or glass and then raised by 28% (the median by which the solid metals' calculated surface energies exceed their liquids' measured surface tensions), and were 0.76 J/m² too high on average, most of all on nitrides, SiC and diamond, and their differences were worse than predicting none (1.04 against 0.54 J/m²). The dipole is unchecked. Where two metals' barriers were calculated to differ by 0.65 eV or more, the measured difference was typically a third of that, so a ranking of metals is the calculation's, and may not hold in real contacts. The 25 electron barriers that were calculated at 0.6 eV or less, with 1.5 eV or more for holes, were 0.5 eV too low on average. About a fifth of the library was added after this comparison: most of its magnets, ordered alloys and semimetals, every crystal of over 24 atoms, and those with Pr, Nd or a noble gas. Eleven electron barriers with those metals, seven of them Cr's, were then 0.77 eV off, or 0.43 without Cr on BN, which was 2.2 eV too low. Three more were stopped unfinished.", "properties": {"electron barrier": {"bar": "missed, with an error in a change of substrate of 0.63 eV, against a bar of 0.40 and 1.31 for predicting no change", "least_change_taken_as_resolved": "0.65 eV"}, "hole barrier": {"bar": "missed, with an error in a change of substrate of 0.80 eV, against a bar of 0.40 and 1.71 for predicting no change", "least_change_taken_as_resolved": "0.8 eV"}}, "failed": {"a barrier's change between two metals on one substrate": "an error of 0.44 eV, against a bar of 0.40 and 0.38 for predicting no change", "work of separation": "an error in a change of 1.04 J/m², against a bar of 0.45 and 0.54 for predicting no change"}}, "known_limit": "Against measurements of liquid metals on crystals with a gap, this method's works of separation did worse than predicting no change. They are those of ideal, clean faces, and can be many times the measured ones, above all on diamond, SiC and nitrides.", "warnings": ["Nothing tests how far the two crystals would react in time, or whether this interface could be grown. Other faces, endings or oxygen contents can give very different values."], "caution": "Some of these results are doubtful; see the notes after them.", "substrate": {"formula": "SnSe2", "space_group": "P-3m1", "lattice_lengths_A": [3.835, 3.835, 6.22], "face": "(0001)", "cells_in_the_ending": 1, "outer_planes_before_relaxing": "Se, Sn at 1.6 Å", "on_the_relaxed_bare_face": "each element's outermost atom lies at a depth of 0.0 Å for Se and 1.6 Å for Sn", "hse06_gap_eV": 1.27, "r2scan_rvv10_gap_without_spin_orbit_coupling_eV": 0.89, "spin_orbit_coupling_included": true, "bare_ionisation_energy_eV": 6.45, "bare_electron_affinity_eV": 5.18}, "film": {"formula": "Ta2Si", "space_group": "I4/mcm", "lattice_lengths_A": [6.152, 6.152, 5.042], "face": "(112)", "cells_in_the_ending": 1, "outer_planes_before_relaxing": "Ta, Ta at 0.8 Å, Ta₂Si₂ at 1.5 Å, Ta at 2.2 Å", "on_the_relaxed_bare_face": "each element's outermost atom lies at a depth of 0.0 Å for Ta and 1.0 Å for Si", "note": "The lattice lengths are the unstrained crystal's, and the bare levels the strained film's.", "bare_work_function_eV": 3.85}, "fit": "2 cells of Ta₂Si(112) on 7 of SnSe₂(0001), with [1-31] along [5-4-10], in 89.1 Å² and 156 atoms; the film is strained by +1.0% and +0.9% in the plane and −0.4% along its normal", "values": {"electron_barrier_eV": 0.14, "hole_barrier_eV": 1.13, "work_of_separation_J_per_m2": 2.97, "shortest_distance_across_A": 2.45, "interface_dipole_eV": -1.46}, "standard_errors": {"electron_barrier_eV": 0.2, "hole_barrier_eV": 0.2, "interface_dipole_eV": 0.2}, "definitions": {"electron_barrier_eV": "The substrate's conduction edge less the Fermi level.", "hole_barrier_eV": "The Fermi level less the substrate's valence edge.", "work_of_separation_J_per_m2": "The energy to part the interface into two relaxed slabs, with the film still strained.", "shortest_distance_across_A": "The shortest distance between an atom of the substrate and one of the film.", "interface_dipole_eV": "How far joining raises the film's levels against the substrate's, from where a common vacuum level puts them.", "standard_errors": "Rough allowances for tied endings, a field in a slab, charge in r²SCAN's bands or a semimetal's gap on the k-mesh. They aren't statistical, and leave out the method's own error."}, "search": ["the learned potential PET-MAD, with D3's dispersion, relaxed 96 placings of 3 pairs of endings, and has a work of separation of 3.20 J/m² for this one", "SnSe₂ ends, before relaxing and in one cell of its face, in Se, Sn at 1.6 Å", "Ta₂Si ends, before relaxing and in one cell of its face, in Ta, Ta at 0.8 Å, Ta₂Si₂ at 1.5 Å, Ta at 2.2 Å"], "other_endings": ["in the same DFT with Ta₂Si ending in Ta, Ta₂Si₂ at 0.7 Å, Ta at 1.4 Å, Ta at 2.2 Å, which ranks 0.34 J/m² behind: electron barrier 0.30 eV, hole barrier 0.97 eV, dipole −1.36 eV and work of separation 2.45 J/m², with a bare work function of 4.12 eV for Ta₂Si and Si–Se nearest across (its joined cell's furthest atom, of Se, moved 2.04 Å; less sure, for a rearranged joined cell and the start of a reaction or of mixing)", "in the same DFT with Ta₂Si ending in Ta₂Si₂, Ta at 0.7 Å, Ta at 1.5 Å, Ta₂Si₂ at 2.2 Å, which ranks 0.96 J/m² behind: electron barrier 0.30 eV, hole barrier 0.97 eV, dipole −1.34 eV and work of separation 2.01 J/m², with a bare work function of 4.14 eV for Ta₂Si and Si–Se nearest across (its joined cell's furthest atom, of Se, moved 1.49 Å; less sure, for a rearranged joined cell and the start of a reaction or of mixing)"], "bonding": "shortest distance across 2.45 Å (Ta–Se, the film's atom first); contacts within 1.17 times their covalent radii and 0.7 Å of both atoms' shortest: Ta–Se 26.9 per nm² at 2.45–2.88 Å, Si–Se 4.5 per nm² at 2.48–2.62 Å, Ta–Sn 1.1 per nm² at 3.28 Å", "structure": {"cell_A": [[-1.917, 9.962, 0.0], [-7.669, -6.642, 0.0], [0.0, 0.0, 50.4]], "symbols": "Se Sn Se Se Sn Se Se Sn Se Se Sn Se Se Sn Se Se Sn Se Se Sn Se Se Sn Se Se Sn Se Se Sn Se Se Sn Se Se Sn Se Se Sn Se Se Sn Se Se Sn Se Se Sn Se Se Sn Se Se Sn Se Se Sn Se Se Sn Se Se Sn Se Se Sn Se Se Sn Se Se Sn Se Se Sn Se Se Sn Se Se Sn Se Se Sn Se Ta Ta Si Si Ta Ta Ta Ta Si Si Ta Ta Ta Ta Si Si Ta Ta Ta Ta Si Si Ta Ta Ta Ta Si Si Ta Ta Ta Ta Si Si Ta Ta Ta Ta Si Si Ta Ta Ta Ta Si Si Ta Ta Ta Ta Si Si Ta Ta Ta Ta Si Si Ta Ta Ta Ta Si Si Ta Ta Ta Ta Si Si Ta Ta", "substrate_atoms": 84, "positions_from_the_learned_potential_A": [[-3.83, -2.21, 7.29], [-5.74, -3.32, 8.86], [-5.75, -1.1, 10.43], [-3.83, -2.21, 13.47], [-5.75, -3.32, 15.04], [-5.75, -1.11, 16.62], [-3.83, -2.21, 19.69], [-5.75, -3.32, 21.26], [-5.75, -1.11, 22.84], [-3.8, -2.21, 26.32], [-6.0, -3.15, 27.52], [-5.13, -0.72, 30.04], [-5.74, 1.11, 7.29], [-7.66, 0.0, 8.86], [-7.66, 2.22, 10.43], [-5.75, 1.11, 13.47], [-7.67, 0.0, 15.04], [-7.67, 2.21, 16.62], [-5.75, 1.11, 19.69], [-7.67, 0.0, 21.26], [-7.67, 2.21, 22.84], [-5.79, 1.23, 25.85], [-7.71, 0.04, 27.29], [-7.5, 1.35, 30.5], [-1.91, 1.11, 7.29], [-3.83, 0.0, 8.86], [-3.83, 2.22, 10.43], [-1.92, 1.11, 13.47], [-3.83, 0.0, 15.04], [-3.83, 2.21, 16.62], [-1.92, 1.11, 19.69], [-3.83, 0.0, 21.26], [-3.83, 2.21, 22.84], [-1.94, 1.12, 25.53], [-3.75, 0.28, 27.35], [-3.58, 2.88, 30.04], [-3.83, 4.43, 7.29], [-5.74, 3.32, 8.86], [-5.75, 5.54, 10.43], [-3.83, 4.43, 13.47], [-5.75, 3.32, 15.04], [-5.75, 5.53, 16.62], [-3.83, 4.43, 19.69], [-5.75, 3.32, 21.26], [-5.75, 5.53, 22.84], [-3.92, 4.48, 26.17], [-5.9, 3.31, 27.62], [-5.88, 6.21, 30.03], [-7.66, 4.43, 7.29], [-9.58, 3.32, 8.86], [-7.66, -4.42, 10.43], [-7.67, 4.43, 13.47], [0.0, 0.0, 15.04], [-7.67, -4.43, 16.62], [-7.67, 4.43, 19.69], [0.0, 0.0, 21.26], [-7.67, -4.43, 22.84], [-7.72, 4.57, 26.05], [-0.2, 0.04, 27.29], [-6.61, -5.34, 30.1], [-7.66, -2.21, 7.29], [-1.91, 3.32, 8.86], [-1.91, 5.54, 10.43], [-7.67, -2.21, 13.47], [-1.92, 3.32, 15.04], [-1.92, 5.53, 16.62], [-7.67, -2.21, 19.69], [-1.92, 3.32, 21.26], [-1.92, 5.53, 22.84], [-7.67, -2.13, 25.7], [-1.83, 3.19, 27.23], [-1.14, 4.88, 30.06], [-1.91, 7.75, 7.29], [-3.83, 6.64, 8.86], [-1.91, -1.1, 10.43], [-1.92, 7.75, 13.47], [-3.83, 6.64, 15.04], [-1.92, -1.11, 16.62], [-1.92, 7.75, 19.69], [-3.83, 6.64, 21.26], [-1.92, -1.11, 22.84], [-2.01, 7.73, 25.81], [-3.64, 6.66, 27.69], [-2.01, -0.45, 30.62], [-3.46, 2.26, 42.84], [-4.34, -0.28, 42.84], [-0.76, 2.25, 43.11], [-4.13, 8.02, 43.11], [-3.69, 5.57, 42.22], [-1.63, 0.2, 41.68], [-3.82, -2.17, 40.91], [-6.67, 5.08, 40.91], [-3.1, 7.71, 40.86], [-7.43, -4.79, 40.86], [-3.95, 1.01, 40.15], [-3.87, 5.62, 39.44], [-1.2, 1.54, 38.73], [-2.11, -1.11, 38.73], [-3.33, 3.12, 38.73], [-4.78, -1.04, 38.73], [-4.28, -3.52, 38.04], [-4.09, 1.04, 37.28], [-3.34, 6.97, 36.57], [-4.31, 4.26, 36.58], [-3.58, -1.45, 36.57], [-2.15, 2.71, 36.58], [-1.62, 0.19, 35.94], [-4.38, -3.5, 35.07], [-3.65, 2.4, 34.42], [-4.56, -0.3, 34.44], [-0.99, 2.34, 34.45], [-2.44, -1.89, 34.41], [-3.8, 5.55, 33.73], [-1.76, 0.26, 33.13], [-3.79, -2.06, 32.05], [-6.81, 5.09, 32.23], [-3.12, 7.6, 32.3], [-7.59, -4.7, 32.31], [-4.02, 1.02, 31.77], [-3.59, 5.47, 30.89], [-8.25, 3.92, 42.84], [-9.14, 1.38, 42.84], [-5.55, 3.91, 43.11], [-7.01, -0.29, 43.11], [-6.57, -2.74, 42.22], [-6.43, 1.86, 41.68], [-8.61, -0.51, 40.91], [-1.88, 3.42, 40.91], [-5.97, -0.59, 40.86], [-4.55, 3.51, 40.86], [-8.75, 2.67, 40.15], [-6.74, -2.68, 39.44], [-5.99, 3.2, 38.73], [-6.91, 0.55, 38.73], [-6.21, -5.18, 38.73], [-1.9, 7.26, 38.73], [-1.41, 4.79, 38.04], [-8.88, 2.7, 37.28], [-6.22, -1.34, 36.57], [-7.18, -4.04, 36.58], [-8.37, 0.21, 36.57], [-6.95, 4.37, 36.58], [-6.41, 1.86, 35.89], [-1.49, 4.81, 35.09], [-8.45, 4.08, 34.43], [-1.71, 8.04, 34.46], [-5.79, 3.96, 34.42], [-7.21, -0.19, 34.43], [-6.67, -2.69, 33.68], [-6.56, 1.89, 32.99], [-8.64, -0.38, 32.23], [-1.99, 3.46, 32.23], [-6.02, -0.58, 32.31], [-4.7, 3.51, 32.25], [-9.01, 2.77, 31.79], [-6.55, -2.76, 30.81]], "relaxed_positions_A": [[-3.83, -2.21, 7.29], [-5.74, -3.32, 8.86], [-5.75, -1.1, 10.43], [-3.83, -2.21, 13.47], [-5.75, -3.32, 15.04], [-5.75, -1.11, 16.62], [-3.83, -2.21, 19.69], [-5.75, -3.32, 21.26], [-5.75, -1.11, 22.84], [-3.82, -2.24, 26.41], [-6.07, -3.13, 27.56], [-5.04, -0.73, 30.08], [-5.74, 1.11, 7.29], [-7.66, 0.0, 8.86], [-7.66, 2.22, 10.43], [-5.75, 1.11, 13.47], [-7.67, 0.0, 15.04], [-7.67, 2.21, 16.62], [-5.75, 1.11, 19.69], [-7.67, 0.0, 21.26], [-7.67, 2.21, 22.84], [-5.79, 1.25, 25.79], [-7.69, 0.05, 27.24], [-7.5, 1.31, 30.56], [-1.91, 1.11, 7.29], [-3.83, 0.0, 8.86], [-3.83, 2.22, 10.43], [-1.92, 1.11, 13.47], [-3.83, 0.0, 15.04], [-3.83, 2.21, 16.62], [-1.92, 1.11, 19.69], [-3.83, 0.0, 21.26], [-3.83, 2.21, 22.84], [-1.96, 1.12, 25.48], [-3.77, 0.32, 27.33], [-3.55, 2.79, 30.03], [-3.83, 4.43, 7.29], [-5.74, 3.32, 8.86], [-5.75, 5.54, 10.43], [-3.83, 4.43, 13.47], [-5.75, 3.32, 15.04], [-5.75, 5.53, 16.62], [-3.83, 4.43, 19.69], [-5.75, 3.32, 21.26], [-5.75, 5.53, 22.84], [-3.92, 4.49, 26.19], [-5.9, 3.28, 27.64], [-5.85, 6.23, 30.13], [-7.66, 4.43, 7.29], [-9.58, 3.32, 8.86], [-7.66, -4.42, 10.43], [-7.67, 4.43, 13.47], [0.0, 0.0, 15.04], [-7.67, -4.43, 16.62], [-7.67, 4.43, 19.69], [0.0, 0.0, 21.26], [-7.67, -4.43, 22.84], [-7.74, 4.59, 26.09], [-0.25, 0.01, 27.26], [-6.56, -5.4, 30.07], [-7.66, -2.21, 7.29], [-1.91, 3.32, 8.86], [-1.91, 5.54, 10.43], [-7.67, -2.21, 13.47], [-1.92, 3.32, 15.04], [-1.92, 5.53, 16.62], [-7.67, -2.21, 19.69], [-1.92, 3.32, 21.26], [-1.92, 5.53, 22.84], [-7.64, -2.12, 25.65], [-1.79, 3.18, 27.21], [-1.13, 4.84, 30.17], [-1.91, 7.75, 7.29], [-3.83, 6.64, 8.86], [-1.91, -1.1, 10.43], [-1.92, 7.75, 13.47], [-3.83, 6.64, 15.04], [-1.92, -1.11, 16.62], [-1.92, 7.75, 19.69], [-3.83, 6.64, 21.26], [-1.92, -1.11, 22.84], [-2.02, 7.73, 25.77], [-3.6, 6.66, 27.73], [-1.9, -0.55, 30.66], [-3.5, 2.28, 42.94], [-4.39, -0.26, 42.95], [-0.8, 2.27, 43.22], [-4.18, 8.03, 43.21], [-3.74, 5.58, 42.33], [-1.68, 0.22, 41.78], [-3.86, -2.15, 41.02], [-6.72, 5.1, 41.01], [-3.14, 7.73, 40.97], [-7.47, -4.78, 40.97], [-4.0, 1.02, 40.26], [-3.91, 5.64, 39.54], [-1.24, 1.55, 38.84], [-2.16, -1.09, 38.84], [-3.38, 3.14, 38.83], [-4.82, -1.02, 38.84], [-4.33, -3.5, 38.15], [-4.14, 1.06, 37.39], [-3.39, 6.98, 36.68], [-4.35, 4.28, 36.68], [-3.63, -1.43, 36.68], [-2.2, 2.73, 36.69], [-1.69, 0.22, 35.97], [-4.37, -3.49, 35.19], [-3.67, 2.44, 34.51], [-4.6, -0.32, 34.5], [-0.99, 2.36, 34.52], [-2.44, -1.88, 34.48], [-3.81, 5.55, 33.78], [-1.75, 0.27, 33.17], [-3.77, -2.06, 32.15], [-6.8, 5.06, 32.28], [-3.1, 7.59, 32.33], [-7.56, -4.69, 32.34], [-4.03, 1.01, 31.82], [-3.59, 5.39, 30.97], [-8.29, 3.94, 42.94], [-9.18, 1.4, 42.95], [-5.6, 3.93, 43.22], [-7.06, -0.27, 43.21], [-6.62, -2.72, 42.33], [-6.47, 1.88, 41.78], [-8.66, -0.49, 41.02], [-1.93, 3.44, 41.01], [-6.02, -0.57, 40.97], [-4.6, 3.52, 40.97], [-8.79, 2.68, 40.26], [-6.79, -2.66, 39.54], [-6.04, 3.21, 38.84], [-6.95, 0.57, 38.84], [-6.25, -5.16, 38.83], [-1.95, 7.28, 38.84], [-1.45, 4.8, 38.15], [-8.93, 2.72, 37.39], [-6.26, -1.32, 36.68], [-7.23, -4.02, 36.68], [-8.42, 0.23, 36.68], [-6.99, 4.39, 36.69], [-6.48, 1.89, 35.95], [-1.5, 4.81, 35.21], [-8.45, 4.13, 34.5], [-1.72, 8.02, 34.52], [-5.79, 3.98, 34.48], [-7.23, -0.2, 34.51], [-6.67, -2.69, 33.8], [-6.53, 1.85, 33.05], [-8.61, -0.38, 32.29], [-2.0, 3.4, 32.28], [-6.03, -0.64, 32.35], [-4.7, 3.49, 32.28], [-8.99, 2.79, 31.82], [-6.47, -2.82, 30.8]], "largest_force_eV_per_A": 0.05}, "notes_on_the_results": {"warnings": ["The Fermi level has reached r²SCAN's own conduction band, whose carriers hold it back, so the barriers are less sure. The edges are read just behind the relaxed atoms.", "The joined cell has rearranged, moving an atom of Se in SnSe₂ by 1.8 Å, and another search could end elsewhere.", "The crystals have begun to react or mix, and the values include that. These atoms have lost at least half of their shortest bonds to their own crystal, and are bonded to the other: 2 Se of SnSe₂ (from Sn to Si) and 2 Se of SnSe₂ (from Sn to Ta)."]}, "run_times": ["structure search with the learned potential PET-MAD and D3 (156 atoms): 679 s on 16 vCPUs (AMD EPYC).", "r²SCAN+rVV10 potentials and edges of a bulk crystal in our DFT code (3 atoms): 5 s on 16 vCPUs (Intel Xeon).", "HSE06 band edges of a bulk crystal in our DFT code (3 atoms): 6 s on 16 vCPUs (AMD EPYC).", "r²SCAN+rVV10 relaxation of a slab in our DFT code, 7 runs (72 to 156 atoms): 26 to 2,175 s each on 16 vCPUs (AMD EPYC, Intel Xeon).", "r²SCAN+rVV10 single point of a slab in our DFT code, 3 runs (156 atoms): 252 to 516 s each on 60 vCPUs (AMD EPYC, Intel Xeon).", "r²SCAN+rVV10 single point of a slab in our DFT code, 4 runs (72 to 84 atoms): 63 to 185 s each on 16 vCPUs (AMD EPYC, Intel Xeon)."]}